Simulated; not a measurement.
{"formula": "Cs2Be3Se4", "space_group": "Ibam", "property": "Bader charges", "method": {"name": "r²SCAN, with Bader's analysis of the density", "program": "our DFT code", "known_error": "In our tests on over 100 crystals, our DFT code's and VASP's mean charges of an element differed by 0.01 e in the median, and by about 0.3 e at most, in perchlorates, where our DFT code's match a calculation with all the electrons."}, "notes": ["A Bader charge is not an oxidation state: in a salt it's usually smaller, and in an alloy it also counts how the atoms share the space.", "Our own script averages the atoms' charges, and gives any maximum of the density on a bond between two like atoms of a non-metal or metalloid to those atoms.", "The remaining notes are on the crystal's structure and ground state.", "The gap in r²SCAN is typically 20 to 30% too narrow, by our tests."], "values": {"mean_charges_e": {"Cs": 0.79, "Be": 1.64, "Se": -1.62}, "mean_basin_volumes_Å3": {"Cs": 34.1, "Be": 2.5, "Se": 36.9}}, "structure": {"cell": {"a": 5.604, "b": 11.077, "c": 14.378}, "sites": [["Cs", "8j", 0.2353, 0.378, 0], ["Be", "4a", 0, 0, 0.25], ["Be", "8g", 0, 0.2641, 0.25], ["Se", "16k", 0.2251, 0.1322, 0.1654]], "relaxed_in": "r²SCAN", "starting_structure": "a guess, made by putting other elements into another crystal's structure, and relaxing or resizing it with learned potentials"}, "ground_state": {"method": "r²SCAN", "program": "our DFT code", "energy_above_hull_meV_per_atom": 0, "magnetic_order": "none"}, "run_times": {"this_property": ["Our DFT code, r²SCAN single point with Bader charges (18 atoms, 96 k-points): 35 s on 4 vCPUs (Intel Xeon)."]}}